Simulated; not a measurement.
{"reaction": "Si(CH3)3(OCH3) + Si(NH2)4 → Si(CH3)3(NH2) + Si(NH2)3(OCH3)", "site": "Si(NH2)4 stands for an amino group. The surface is silicon nitride.", "what": "Exchange. It breaks Si–O and Si–N, and makes Si–N and Si–O.", "about": "In area-selective deposition, unwanted growth often starts at a few sites or flaws of the surface that should stay bare. This is one first reaction at such a site, of a precursor, a fragment of one, an inhibitor, a co-reactant or a by-product. The second reactant is a small molecule that stands for one site of a surface, and its other groups only cap the bonds that would go on into the solid. It's free in the gas, so it lacks the solid's stiffness, crowding and neighbouring sites, and a cap that bends round and binds can set a value or a trend. Each molecule is taken as a monomer, though some dimerise, as many of Al's do. The entropies and rates are those of two free molecules, so they don't give a chance of sticking to a surface. The reaction was listed by rule, so the same pair may react faster in another way, and its molecules may never have been made. A complex may be held by a cap, and needn't be the lowest. Formulas show which atoms were joined at the start, and no multiple bonds.", "method": {"program": "PySCF 2.15.1, in Gaussian basis sets with density fitting. Elements beyond Kr have scalar-relativistic core potentials, and lighter ones no relativity.", "search": "The learned potential OrbMol-v2 searched each molecule's shapes, conformers and spins. It sought the path from random guesses with the bonds half made, and by drawing the free molecules together, and followed each saddle down on both sides. Isomers of one complex are taken to interconvert freely.", "structures": "The lowest few forms of each molecule and the lowest path's saddles were relaxed in ωB97X-D3(BJ), in def2-TZVP with def2-SVP on C and H. So were that path's intermediates, and the reactants' complex and the deepest one where the potential binds them by over 34 kJ/mol, in one whole spin. That functional also gave the harmonic vibrations (by finite differences), the dipoles, the Mayer bond orders and the Hirshfeld charges, whose free atoms are spherical, spin-restricted Hartree–Fock ones.", "energies": "Single points on those structures in def2-TZVPD, with no counterpoise correction. ωB97M-V is the main method, and each molecule has the spin that is lowest in it. Open shells are unrestricted, and so is a singlet saddle, pair's complex or molecule with a partly filled d shell, where ωB97X-D3(BJ) finds that lower. Those states were tested for stability only in that functional, from which the others start. The d⁰ molecules of Cr, Ru and Os were tested too, unless a doubt says otherwise, but are taken as open shells only where all four functionals prefer that by 8 kJ/mol or more, since exact exchange favours it. Other singlet molecules are restricted and untested. r²SCAN has no exact exchange, and usually puts barriers too low. Spin–orbit coupling is left out, but for the levels of free O, OH and halogen atoms, which are from separate first-order PBE0 runs in our DFT code.", "CCSD(T)": "On restricted Hartree–Fock orbitals with a frozen core, in def2-TZVPP, plus MP2's change on going to def2-QZVPP. It isn't extrapolated to a complete basis. Transition metals' outer s and p shells, and the d shells of Ga to Br and In to I, are correlated in these valence bases with no counterpoise correction, which overbinds their saddles and complexes (by up to 26 kJ/mol, or 39%, in a few tests in MP2).", "thermal_terms": "Ideal gases at 1 bar, of rigid rotors with unscaled harmonic vibrations, each in one conformer. The entropy of modes under about 100 cm⁻¹ is damped by Grimme's formula. All the methods share these terms.", "rates": "Transition-state theory from the free reactants over each saddle, with Eckart's tunnelling. That is in series with their meeting, as hard spheres 5 Å across, and with the products' parting, by detailed balance with such a meeting (or for a single product, with its falling apart at kT/h). They're forward rates, in the limit of high pressure, with any complex in a steady state. An error of 10 kJ/mol changes one eightfold at 300 °C. The shared entropies' error can be tenfold too, and isn't in the spread."}, "known_errors": ["Against measurements on small molecules, ωB97M-V missed three of our five marks. Its reaction enthalpies are off by 7 kJ/mol on average (8%) in 27 cases with no transition metal, which passed, and by 20 (24%) in 14 with one, which missed. Its 16 rates of abstraction are off threefold on average, which passed. Its 12 other rates are off twentyfold, and their changes between like cases by 106%, which missed. The worst are its only two of transition metals: Ti(NMe2)4 with NH3 is ten million times too slow, for no known reason, and Fe(CO)4 with H2, which changes spin, 20,000 times too fast. Its 20 activation energies are off by 7 kJ/mol (42%), which missed. In that order CCSD(T), which lacks that Ti case, is off by 6%, 16%, elevenfold, eightfold and 21%. Four more cases have no calculated rate. Nearly all the rates are of silanes and germanes, and none is of Mo, W, Ru, Rh or Ir, nor of an exchange between centres, a silylation, an addition to an oxo or a transfer of O.", "In 47 random cases with a rate, most of them small, a separate search from other random starts gave one over ten times higher in 1 (2%), by 300,000 times, and over ten times lower in 2.", "DFT refines only the potential's lowest saddle for a stage, unless that fails. ", "No site's model was checked against a measurement on a surface. So a small difference between two sites may be chance."], "molecules": {"Si(CH3)3(OCH3)": {"spin": "singlet", "reacting_bonds": ["Si–O 1.66 Å, order 1.12"], "charges_e": ["Si +0.43"], "dipole_D": 1.14, "symmetry_number": 1}, "Si(NH2)4": {"spin": "singlet", "reacting_bonds": ["Si–N 1.72 Å, order 1.18"], "charges_e": ["Si +0.46"], "dipole_D": 0.01, "symmetry_number": 4}, "Si(CH3)3(NH2)": {"spin": "singlet", "reacting_bonds": ["Si–N 1.73 Å, order 1.15"], "charges_e": ["Si +0.41"], "dipole_D": 0.75, "symmetry_number": 1}, "Si(NH2)3(OCH3)": {"spin": "singlet", "reacting_bonds": ["Si–O 1.65 Å, order 1.14"], "charges_e": ["Si +0.49"], "dipole_D": 1.19, "symmetry_number": 1}}, "reaction_enthalpy_at_298_K_kJ_mol": {"ωB97M-V": 2.9, "PW6B95-D3(BJ)": 2.8, "PBE0-D3(BJ)": 2.8, "r²SCAN-D4": 3.3, "CCSD(T)": 3.4, "range": "0.6 kJ/mol, of values near zero", "signs": "agree"}, "of_which_zero_point_kJ_mol": -2.9, "reaction_entropy_at_298_K_J_mol_K": 28.7, "ωB97M-V_reaction_free_energy_at_1_bar_kJ_mol": {"100 °C": -7.7, "200 °C": -10.5, "300 °C": -13.3, "400 °C": -16.1}, "paths": [{"whole_spin": "singlet", "tries": 272, "path": "The lowest found. A lower one may exist.", "stages": [{"imaginary_mode_cm-1": "85i", "enthalpy_over_the_free_reactants_at_298_K_kJ_mol": {"ωB97M-V": 78.2, "PW6B95-D3(BJ)": 75.6, "PBE0-D3(BJ)": 77.7, "r²SCAN-D4": 79.8, "range": "4.2 kJ/mol, 5% of their mean size", "signs": "agree"}, "of_which_zero_point_kJ_mol": 13.4, "entropy_at_298_K_J_mol_K": -213.3, "parting": ["Si–O 1.86 Å, order 0.64", "Si–N 1.84 Å, order 0.79"], "forming": ["Si–N 1.98 Å, order 0.69", "Si–O 1.98 Å, order 0.47"], "charge_on_the_first_reactants_atoms_e": -0.07, "structure_Å": "C 0.00 0.00 0.00; H 0.92 0.22 -0.57; H -0.11 0.77 0.79; H 0.11 -0.98 0.49; O -1.13 -0.04 -0.85; Si -2.05 1.41 -1.58; C -2.92 2.22 -3.08; H -4.00 2.00 -3.13; H -2.48 1.89 -4.04; H -2.81 3.32 -3.05; C -0.41 2.35 -1.81; H -0.61 3.37 -2.17; H 0.23 1.86 -2.56; H 0.19 2.44 -0.89; C -2.94 2.05 -0.06; H -3.13 3.13 -0.18; H -2.35 1.92 0.85; H -3.91 1.55 0.10; N -3.52 -2.89 -1.21; H -3.58 -3.36 -2.11; H -4.44 -2.81 -0.81; Si -2.35 -1.59 -0.98; N -1.06 -2.39 -1.78; H -0.14 -2.00 -1.90; H -1.07 -3.40 -1.86; N -3.06 -0.24 -2.01; H -2.98 -0.47 -3.00; H -4.05 -0.10 -1.84; N -2.70 -1.35 0.69; H -2.30 -0.64 1.26; H -3.14 -2.09 1.22"}]}], "rates": {"°C": [100, 200, 300, 400], "log10_rate_constant_cm3_per_molecule_and_s": {"ωB97M-V": [-28.5, -26.0, -24.3, -23.2], "PW6B95-D3(BJ)": [-28.1, -25.7, -24.1, -22.9], "PBE0-D3(BJ)": [-28.4, -25.9, -24.3, -23.1], "r²SCAN-D4": [-28.7, -26.2, -24.5, -23.3], "range": [0.6, 0.5, 0.4, 0.4]}, "ωB97M-V_log10_chance_per_collision": [-19.0, -16.6, -14.9, -13.8], "ωB97M-V_limited_at_300_°C_by": "a saddle", "ωB97M-V_tunnelling_factor_at_the_highest_saddle": [1.0, 1.0, 1.0, 1.0]}, "doubts": ["Some of these results are doubtful; see the notes after them."], "notes_on_the_results": {"doubts": ["On the potential the singlet saddle's descent towards the products stops in a strained form, about 54 kJ/mol over them. The way between the two wasn't sought, so the barrier may be higher."]}, "run_times": ["search over shapes, conformers and spins, with the learned potential OrbMol-v2, 4 runs (13 to 18 atoms): 22 to 51 s each on 4 vCPUs (AMD EPYC, Intel Xeon).", "ωB97X-D3(BJ) relaxations and vibrations, and single points in four functionals, in PySCF, 4 runs (13 to 18 atoms): 249 to 573 s each on 8 vCPUs (AMD EPYC, Intel Xeon).", "search for a reaction's path, with the learned potential OrbMol-v2, 2 runs (31 atoms): 1,554 to 2,670 s each on 16 vCPUs (AMD EPYC, Intel Xeon).", "ωB97X-D3(BJ) saddle search and vibrations, and single points in four functionals, in PySCF (31 atoms): 2,914 s on 16 vCPUs (AMD EPYC).", "CCSD(T) in a triple-zeta basis, and MP2 in that and a quadruple-zeta one, in PySCF, 3 runs (15 to 18 atoms): 904 to 2,697 s each on 16 vCPUs (AMD EPYC, Intel Xeon).", "CCSD(T) in a triple-zeta basis, and MP2 in that and a quadruple-zeta one, in PySCF (13 atoms): 657 s on 8 vCPUs (AMD EPYC)."]}